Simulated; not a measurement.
{"material": "amorphous La₅₂Al₃₆Si₁₂ oxide", "family": "silicate, aluminate and oxynitride glasses", "design": {"Al": 36, "Mg": 0, "Sr": 0, "La": 52, "Y": 0, "Sc": 0, "Ta": 0, "Ti": 0, "nitrogen": 0}, "nominal_atomic_percent": {"La": 20.31, "Al": 14.06, "Si": 4.69, "O": 60.94}, "method": "One small cell of this glass, which a learned potential quenched from the melt. r²SCAN in the DFT code relaxed the atoms without spin, in a cell whose volume the potential had set, and HSE06 was run on the result. A gap lies between a cell's highest filled and lowest empty levels at Γ, so tail and defect states count. The formation energy is from the elements' crystals and O₂ and N₂ molecules, with no correction. The quench is many orders of magnitude faster than any real melt's, and the glass has no hydrogen or pores, so a deposited film may be denser or lighter. This composition may crystallise or unmix when it is really melted.", "check_against_measurements": "None of these values has been checked against measurements.", "atoms_in_the_cell": {"Al": 11, "La": 17, "O": 50, "Si": 4}, "shows_crystalline_order": false, "formation_energy_ev_per_atom": -3.421, "r2scan_gap_ev": 4.056, "hse06_gap_ev": 5.067, "relaxation": {"converged": true, "steps": 6, "energy_change_ev": -0.135, "largest_force_left_ev_per_angstrom": 0.04}, "structure_from_the_learned_potential": {"cubic_cell_side_angstrom": 10.694, "positions_angstrom": {"Al": [[4.205, 1.845, 0.574], [5.19, 10.516, 9.493], [9.032, 1.96, 4.537], [5.746, 8.957, 1.63], [8.878, 4.882, 5.989], [6.566, 3.711, 3.87], [9.87, 5.062, 1.752], [2.295, 5.688, 1.525], [0.499, 7.127, 3.392], [3.903, 3.332, 2.691], [10.084, 0.285, 6.926]], "La": [[7.439, 2.089, 1.286], [5.722, 0.21, 4.007], [1.635, 10.625, 4.472], [9.641, 9.666, 2.074], [5.343, 5.465, 0.654], [8.096, 8.507, 7.997], [1.185, 4.016, 4.95], [3.719, 7.337, 3.876], [5.896, 5.266, 7.127], [7.243, 1.793, 7.796], [0.721, 7.401, 6.678], [7.367, 7.252, 4.326], [2.507, 9.306, 0.652], [10.125, 4.531, 8.912], [4.537, 8.679, 7.088], [0.852, 2.122, 1.561], [2.396, 1.821, 8.372]], "O": [[8.774, 1.108, 6.067], [9.671, 6.315, 2.98], [9.616, 5.929, 0.233], [4.493, 4.977, 9.049], [5.525, 1.459, 10.147], [2.727, 8.792, 5.52], [1.323, 10.484, 2.119], [0.944, 1.033, 6.655], [4.837, 3.35, 4.347], [10.174, 7.093, 8.788], [6.338, 9.134, 5.324], [5.424, 2.731, 6.771], [3.92, 1.01, 5.366], [9.389, 0.383, 8.572], [8.091, 4.164, 7.457], [2.951, 6.25, 10.669], [2.368, 2.629, 3.333], [0.041, 8.717, 3.923], [7.097, 9.99, 2.201], [0.914, 4.674, 1.749], [3.677, 10.412, 8.569], [8.428, 2.503, 9.73], [4.313, 9.378, 2.666], [2.816, 6.846, 8.016], [7.376, 2.121, 3.859], [5.068, 9.291, 0.051], [9.259, 3.445, 1.639], [2.72, 1.076, 0.082], [6.152, 7.301, 8.109], [9.579, 0.759, 0.572], [7.291, 4.874, 4.911], [1.435, 6.282, 4.627], [10.605, 5.047, 6.729], [3.637, 5.209, 2.616], [1.859, 7.274, 2.218], [6.413, 10.28, 8.252], [6.369, 4.11, 2.179], [3.778, 3.522, 0.845], [0.253, 8.388, 0.377], [5.915, 7.263, 2.125], [9.591, 3.578, 4.894], [2.94, 3.301, 6.346], [1.833, 4.476, 8.961], [10.128, 1.066, 3.509], [0.331, 2.227, 9.606], [8.616, 6.711, 6.151], [10.088, 9.273, 6.746], [4.871, 1.721, 2.212], [8.445, 8.306, 10.39], [5.173, 6.639, 5.431]], "Si": [[9.644, 1.404, 9.793], [9.823, 7.471, 10.348], [4.218, 2.568, 5.698], [2.977, 5.622, 9.096]]}}, "structure_relaxed_by_dft": {"cubic_cell_side_angstrom": 10.694, "positions_angstrom": {"Al": [[4.208, 1.841, 0.578], [5.18, 10.541, 9.472], [9.031, 1.961, 4.533], [5.721, 8.988, 1.618], [8.878, 4.879, 6.001], [6.573, 3.712, 3.86], [9.874, 5.061, 1.764], [2.275, 5.667, 1.543], [0.491, 7.129, 3.4], [3.893, 3.309, 2.688], [10.098, 0.313, 6.916]], "La": [[7.458, 2.058, 1.308], [5.702, 0.204, 4.019], [1.622, 10.604, 4.492], [9.637, 9.627, 2.045], [5.314, 5.494, 0.676], [8.115, 8.511, 7.989], [1.177, 3.992, 4.956], [3.711, 7.322, 3.884], [5.888, 5.268, 7.117], [7.249, 1.78, 7.791], [0.775, 7.404, 6.688], [7.352, 7.246, 4.335], [2.514, 9.292, 0.676], [10.132, 4.537, 8.916], [4.568, 8.682, 7.077], [0.865, 2.114, 1.554], [2.42, 1.836, 8.358]], "O": [[8.756, 1.092, 6.057], [9.657, 6.353, 2.949], [9.637, 5.915, 0.227], [4.515, 4.988, 9.081], [5.526, 1.475, 10.138], [2.712, 8.77, 5.53], [1.299, 10.468, 2.121], [0.919, 1.14, 6.635], [4.84, 3.346, 4.329], [10.163, 7.087, 8.772], [6.328, 9.133, 5.315], [5.452, 2.69, 6.733], [3.881, 1.013, 5.366], [9.389, 0.396, 8.558], [8.098, 4.166, 7.476], [2.955, 6.237, 0.003], [2.355, 2.604, 3.329], [0.026, 8.72, 3.915], [7.083, 9.995, 2.205], [0.908, 4.644, 1.798], [3.682, 10.487, 8.523], [8.423, 2.501, 9.734], [4.277, 9.399, 2.665], [2.838, 6.857, 8.062], [7.382, 2.122, 3.842], [5.025, 9.346, 0.051], [9.256, 3.444, 1.664], [2.73, 1.046, 0.1], [6.185, 7.303, 8.075], [9.56, 0.752, 0.556], [7.283, 4.859, 4.924], [1.409, 6.272, 4.642], [10.607, 5.051, 6.738], [3.628, 5.19, 2.624], [1.852, 7.259, 2.23], [6.417, 10.272, 8.25], [6.393, 4.102, 2.16], [3.745, 3.507, 0.849], [0.254, 8.375, 0.361], [5.863, 7.291, 2.106], [9.588, 3.573, 4.909], [2.98, 3.335, 6.353], [1.86, 4.466, 8.978], [10.132, 1.074, 3.51], [0.338, 2.211, 9.607], [8.607, 6.709, 6.143], [10.19, 9.306, 6.734], [4.898, 1.719, 2.2], [8.448, 8.285, 10.397], [5.171, 6.648, 5.443]], "Si": [[9.641, 1.409, 9.785], [9.827, 7.456, 10.331], [4.225, 2.565, 5.684], [2.995, 5.618, 9.121]]}}, "run_times": ["a learned potential's quench at 7 K/ps in LAMMPS, 4 melts to a run, 4 runs (399 to 402 atoms): 2,612 to 2,754 s each on 4 vCPUs (AMD EPYC).", "a learned potential's quench of 6 small cells in LAMMPS (82 atoms): 202 s on 4 vCPUs (AMD EPYC).", "r²SCAN relaxation, 6 runs (79 to 82 atoms): 48 to 109 s each on 16 vCPUs (AMD EPYC).", "r²SCAN single point, 6 runs (79 to 82 atoms): 6 to 25 s each on 16 vCPUs (AMD EPYC, Intel Xeon).", "HSE06 single point, 6 runs (79 to 82 atoms): 15 to 28 s each on 16 vCPUs (AMD EPYC)."]}